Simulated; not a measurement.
{"subject": "Segregation of Cl to the Σ17 (410)[001] symmetric tilt boundary of Cu (fcc)", "series": ["Guests at the Σ17 (410)[001] symmetric tilt boundary of Cu (fcc), in which the guest changes", "Cl at the grain boundaries of Cu (fcc), in which the boundary changes", "Cl at the Σ17 (410)[001] symmetric tilt boundary of fcc metals, in which the host changes"], "method": "Plane-wave PAW r²SCAN, at a cutoff of 450 eV, with no spin–orbit coupling, zero-point energy or entropy. The periodic cell has 162 sites and one guest for every 0.79 nm² of the boundary, 9.1 Å from its images. Its size is fixed, and its second boundary, whose atoms are held, is 12.0 Å away. The learned potential PET-MAD proposed forms at the boundary from 64 starts. r²SCAN relaxed 7 of those forms, mostly the likeliest to be lowest. The perfect crystal, in a cell of 108 sites, was searched likewise. The starts had the guest both on sites and in holes, and an atom that it replaces goes to the perfect crystal. A guest beside a vacancy wasn't tried, and a large one may lie lower there. Relaxations ran to 0.015 eV/Å, looser than the program's default, on 4 k-points with a Gaussian smearing of 0.25 eV. Each energy is a single point on 32 k-points, at a smearing of 0.15 eV, with a search for lower electronic states, extrapolated to no smearing. In those the program solves a few k-points and interpolates to the rest, which isn't its default, and the search's trials take a coarser mesh. The other cells' meshes are about as dense. The other methods are such single points on r²SCAN's lowest structures, scaled to their own volume of Cu: PBEsol (390 eV, lengths × 0.9964) and RPBE (390 eV, lengths × 1.0269). Neighbours are an element's atoms up to 1.25 times as far as its nearest. A segregation energy is a form's energy less that of the guest's lowest form in the perfect crystal, so a negative one means that the boundary binds it. Whether the guest would dissolve or precipitate isn't tested.", "known_errors": "In our tests on 14 cases in metals, twice the area moved the lowest segregation energy by 0.04 eV on average (6% of the mean size, and at most 0.20 eV), and the change in the work of separation by 0.05 eV on average (5% of the mean size, and at most 0.39 eV). Harder searches on other potentials found a form over 0.05 eV lower, in the bulk or at the boundary, in none of 40 random cases, and on the faces in 1 of 40.", "lab_check": "This sort missed its lab check, of segregation energies in metals. Differences between guests' enthalpies in one metal were off by 0.43 eV, or 139% of their measured size. The median of three of our higher-energy boundaries stood for a polycrystal. Ours is the lowest site's energy at 0 K, while a measurement is made hot, and averages over many sites.", "clean_boundary": {"method": "r²SCAN", "crystal": "fcc", "sigma": 17, "disorientation_deg": 28.07, "energy_J_m2": 0.984, "excess_volume_A": 0.25, "work_of_separation_J_m2": 2.79, "roomiest_hole_radius_A": 2.03, "roomiest_hole_radius_in_the_bulk_A": 1.79, "repeat_in_coincidence_cells": 1, "found_by": "A search of 1,750 trials on interatomic potentials, ranked by the learned PET-MAD, varied the grains' slide, the boundary's number of atoms and its repeat, at the crystal's composition. r²SCAN relaxed the lowest candidates, and this is the lowest of those that ended soundly, or the simplest that ties with it."}, "in_the_perfect_crystal": [{"form": "in place of Cu", "r²SCAN": {"site_without_the_guest": {"neighbours": "12 Cu at a mean 2.53 Å", "Voronoi_volume_A3": 11.4}, "guest_to_neighbours_A": {"Cu": [2.61, 2.61, 2.61, 2.61, 2.61, 2.61, 2.61, 2.61, 2.61, 2.61, 2.61, 2.62]}, "guest_Voronoi_volume_A3": 12.6, "largest_move_of_the_host_A": 0.09, "guest_Bader_charge_e": -0.61}}], "at_the_boundary": [{"form": "in place of Cu, 0.9 Å from the plane", "such_places_per_nm2": 7.59, "r²SCAN": {"site_without_the_guest": {"neighbours": "10 Cu at a mean 2.48 Å", "Voronoi_volume_A3": 11.9}, "guest_off_that_site_A": 0.76, "guest_to_neighbours_A": {"Cu": [2.24, 2.28, 2.35, 2.42, 2.78]}, "guest_Voronoi_volume_A3": 14.4, "largest_move_of_the_host_A": 0.52, "guest_Bader_charge_e": -0.61, "segregation_energy_eV": -1.29}}, {"form": "in place of Cu, on the plane (the roomiest site)", "such_places_per_nm2": 3.79, "r²SCAN": {"site_without_the_guest": {"neighbours": "14 Cu at a mean 2.78 Å", "Voronoi_volume_A3": 14.5}, "guest_off_that_site_A": 0.51, "guest_to_neighbours_A": {"Cu": [2.37, 2.39, 2.41, 2.76, 2.79]}, "guest_Voronoi_volume_A3": 15.7, "largest_move_of_the_host_A": 0.23, "guest_Bader_charge_e": -0.57, "segregation_energy_eV": -1.18}}, {"form": "near a site of Cu, whose atom it has pushed into a hole, 0.9 Å from the plane", "such_places_per_nm2": 7.59, "r²SCAN": {"site_without_the_guest": {"neighbours": "10 Cu at a mean 2.48 Å", "Voronoi_volume_A3": 11.9}, "guest_off_that_site_A": 1.02, "guest_to_neighbours_A": {"Cu": [2.28, 2.29, 2.32, 2.35, 2.68, 2.74, 2.84]}, "guest_Voronoi_volume_A3": 14.0, "largest_move_of_the_host_but_for_the_pushed_atom_A": 0.69, "guest_Bader_charge_e": -0.6, "segregation_energy_eV": -1.06}}, {"form": "near a site of Cu, whose atom it has pushed into a hole, on the plane", "such_places_per_nm2": 3.79, "r²SCAN": {"site_without_the_guest": {"neighbours": "14 Cu at a mean 2.78 Å", "Voronoi_volume_A3": 14.5}, "guest_off_that_site_A": 0.71, "guest_to_neighbours_A": {"Cu": [2.34, 2.35, 2.35, 2.5, 2.53]}, "guest_Voronoi_volume_A3": 14.3, "largest_move_of_the_host_but_for_the_pushed_atom_A": 0.32, "guest_Bader_charge_e": -0.59, "segregation_energy_eV": -1.01}}, {"form": "in place of Cu, 1.6 Å from the plane", "such_places_per_nm2": 7.59, "r²SCAN": {"site_without_the_guest": {"neighbours": "12 Cu at a mean 2.58 Å", "Voronoi_volume_A3": 11.9}, "guest_off_that_site_A": 0.63, "guest_to_neighbours_A": {"Cu": [2.26, 2.28, 2.49, 2.52, 2.82, 2.82]}, "guest_Voronoi_volume_A3": 14.2, "largest_move_of_the_host_A": 0.48, "guest_Bader_charge_e": -0.61, "segregation_energy_eV": -0.9}}, {"form": "in place of Cu, on the plane", "such_places_per_nm2": 3.79, "r²SCAN": {"site_without_the_guest": {"neighbours": "12 Cu at a mean 2.58 Å", "Voronoi_volume_A3": 12.3}, "guest_off_that_site_A": 0.93, "guest_to_neighbours_A": {"Cu": [2.38, 2.38, 2.4, 2.51, 2.72, 2.85, 2.92, 2.95]}, "guest_Voronoi_volume_A3": 14.7, "largest_move_of_the_host_A": 0.42, "guest_Bader_charge_e": -0.61, "segregation_energy_eV": -0.89}}, {"form": "in place of Cu, on the plane (the tightest site)", "such_places_per_nm2": 3.79, "r²SCAN": {"site_without_the_guest": {"neighbours": "10 Cu at a mean 2.42 Å", "Voronoi_volume_A3": 10.8}, "guest_to_neighbours_A": {"Cu": [2.37, 2.37, 2.43, 2.44, 2.44, 2.45, 2.51, 2.53, 2.84, 2.85]}, "guest_Voronoi_volume_A3": 12.0, "largest_move_of_the_host_A": 0.17, "guest_Bader_charge_e": -0.64, "segregation_energy_eV": -0.5}}], "lowest_form": {"segregation_energy_eV": {"r²SCAN": -1.29, "PBEsol": -1.13, "RPBE": -1.1}, "agreement": "The methods agree on the sign. In r²SCAN, PBEsol and RPBE the boundary binds the guest. They span 0.19 eV, or 15% of the largest."}, "cohesion": {"method": "The cell is parted at the weakest cut that was found for the clean boundary (others may be as weak) by 13 Å of vacuum, with a dipole correction, and relaxed. The change in the work of separation is the guest's energy on the faces less that in its lowest form at the boundary (Rice and Wang's measure), so a positive one strengthens it and a negative one embrittles it. This is ideal brittle parting, with no plasticity, and it matters only as far as the guest gathers there. r²SCAN relaxed 3 of the potential's forms on the faces.", "lab_check": "This sort passed its lab check, of the sign of a guest's effect on cohesion in metals. Most of those measurements are loose, and the size of the change is unchecked.", "with_the_guest_in_its_lowest_form_on_or_just_under_either_face": {"form": "added, 1.6 Å beyond the outermost plane of a face", "r²SCAN": {"guest_to_neighbours_A": {"Cu": [2.34, 2.34, 2.4]}, "largest_move_of_the_host_A": 0.16, "guest_Bader_charge_e": -0.58, "change_in_work_function_eV": 0.27, "segregation_energy_eV": -4.21}, "change_in_work_of_separation_eV_per_guest": {"r²SCAN": -2.92, "PBEsol": -2.84, "RPBE": -2.67}, "at_this_coverage": {"r²SCAN": {"J_m2": -0.59, "percent_of_the_clean_work": -21.2}}, "agreement": "The methods agree on the sign. In r²SCAN, PBEsol and RPBE it lowers the work of separation of the boundary. They span 0.25 eV, or 9% of the largest."}, "with_the_guest_left_where_that_cut_finds_it": {"form": "1.7 Å beyond the outermost plane of a face, with one Cu site left empty 2.9 Å away", "r²SCAN": {"site_without_the_guest": {"neighbours": "6 Cu at a mean 2.46 Å"}, "guest_off_that_site_A": 2.94, "guest_to_neighbours_A": {"Cu": [2.22, 2.25]}, "largest_move_of_the_host_A": 0.17, "guest_Bader_charge_e": -0.57, "change_in_work_function_eV": 0.55, "segregation_energy_eV": -4.13}, "change_in_work_of_separation_eV_per_guest": {"r²SCAN": -2.83, "PBEsol": -2.73, "RPBE": -2.68}, "at_this_coverage": {"r²SCAN": {"J_m2": -0.57, "percent_of_the_clean_work": -20.6}}, "agreement": "The methods agree on the sign. In r²SCAN, PBEsol and RPBE it lowers the work of this parting, which isn't the easiest. They span 0.15 eV, or 5% of the largest."}}, "structure": {"about": "The lowest form at the boundary, relaxed in r²SCAN, in Å, from the guest outwards. The boundary is normal to z.", "cell": [[5.363, -7.371, 0.0], [5.363, 7.371, 0.0], [0.0, 0.0, 23.923]], "atoms": "Cl 0.00 0.00 0.00; Cu 0.55 0.54 2.11; Cu 0.51 -1.62 -1.51; Cu -1.53 -1.23 1.30; Cu -1.37 0.18 -1.99; Cu 0.48 2.61 0.82; Cu -1.36 2.39 -0.73; Cu 2.47 -1.19 1.16; Cu 2.26 0.17 -1.95; Cu 0.47 1.96 -2.38; Cu 0.48 -2.95 0.90; Cu -3.16 0.54 -0.30; Cu 2.28 2.37 -0.72; Cu 0.48 -1.64 3.12; Cu -1.32 2.28 2.41; Cu -1.31 -3.19 -0.99; Cu 0.47 -0.26 -3.64; Cu -3.13 -1.59 -1.35; Cu -3.19 0.52 2.04; Cu -1.35 0.07 3.61; Cu -1.34 -1.99 -3.19; Cu 2.26 2.29 2.42; Cu 2.24 -3.20 -0.97; Cu 4.00 0.55 -0.29; Cu -3.10 2.65 0.87; Cu 0.45 4.14 -1.02; Cu 2.31 0.06 3.63; Cu -3.14 1.93 -2.36; Cu 2.27 -2.00 -3.19; Cu -3.17 -2.96 0.85; Cu -1.34 -3.26 2.77; Cu 4.02 -1.59 -1.32; Cu -1.33 1.49 -4.08; Cu 0.47 1.88 4.11; Cu 4.10 0.54 2.03; Cu -1.26 4.39 0.87; Cu 0.46 -3.71 -2.78; Cu -3.18 -1.64 3.11; Cu -3.14 -0.29 -3.60; Cu -1.34 3.68 -2.79; Cu 2.28 -3.24 2.75; Cu 2.25 1.49 -4.07; Cu 0.46 4.06 2.74; Cu -1.33 -4.69 0.87; Cu 0.46 -5.04 -0.67; Cu 2.25 3.68 -2.78; Cu -4.92 0.11 -1.88; Cu 0.47 -0.32 5.31; Cu 4.11 -1.63 3.09; Cu 4.04 -0.29 -3.61; Cu -3.11 1.90 4.09; Cu -1.33 -2.03 4.92; Cu 0.46 -2.42 -4.93; Cu -1.34 -0.70 -5.34; Cu 0.46 3.23 -4.53; Cu 0.46 -5.05 2.42; Cu 2.27 -2.04 4.92; Cu 2.25 -0.70 -5.35; Cu 0.47 -3.74 4.52; Cu 0.46 1.03 -5.78; Cu -1.32 3.63 4.51; Cu -1.32 -5.45 -2.36; Cu -1.33 1.43 5.78; Cu -4.91 0.11 3.68; Cu -3.11 -0.31 5.33; Cu 2.25 3.63 4.51; Cu 0.44 5.37 -3.18; Cu -1.33 -4.15 -4.51; Cu -3.12 -2.42 -4.94; Cu 2.26 1.44 5.79; Cu 0.45 6.32 0.77; Cu 2.24 -4.15 -4.52; Cu -3.12 1.02 -5.77; Cu 4.05 -0.32 5.35; Cu -1.33 2.78 -6.23; Cu -1.32 -5.47 4.11; Cu 0.46 3.18 6.24; Cu 0.47 -2.45 6.66; Cu 4.03 1.02 -5.77; Cu -1.33 4.94 -4.94; Cu 0.45 -5.90 -4.05; Cu 2.25 2.78 -6.23; Cu 0.46 -1.13 -7.08; Cu -1.32 -0.73 7.06; Cu 0.46 5.33 4.91; Cu -1.33 -2.84 -6.68; Cu 2.25 -0.73 7.07; Cu 0.46 1.00 7.48; Cu 2.24 -2.84 -6.68; Cu -1.33 -4.18 6.24; Cu -1.33 0.57 -7.50; Cu 0.45 -4.60 -6.22; Cu -3.12 -2.45 6.66; Cu -3.12 -1.13 -7.09; Cu 2.26 -4.18 6.24; Cu 2.25 0.57 -7.50; Cu 0.46 4.53 -6.69; Cu -3.11 1.00 7.49; Cu 4.03 -1.13 -7.09; Cu 0.46 2.31 -7.91; Cu 0.47 -5.92 5.80; Cu -1.32 4.92 6.67; Cu -1.33 2.75 7.95; Cu 0.46 6.67 -5.34; Cu 4.04 1.01 7.49; Cu 2.25 2.75 7.95; Cu -3.12 2.31 -7.91; Cu 0.46 -1.15 8.81; Cu -1.33 -2.86 8.40; Cu -4.91 0.57 -7.50; Cu 0.45 -3.24 -8.38; Cu -1.33 -1.54 -8.91; Cu 2.25 -2.86 8.40; Cu 0.46 -4.61 7.95; Cu 0.46 0.07 -9.25; Cu 2.24 -1.54 -8.91; Cu -1.33 0.55 9.22; Cu -3.12 -1.15 8.81; Cu -1.33 4.13 -8.38; Cu -1.33 -5.06 -7.91; Cu 2.25 0.55 9.22; Cu 0.46 4.50 8.40; Cu 2.25 4.13 -8.38; Cu 0.46 6.64 7.07; Cu 4.03 -1.14 8.81; Cu -3.12 0.07 -9.25; Cu -1.33 1.91 -9.57; Cu 0.46 2.30 9.63; Cu 2.24 1.91 -9.57; Cu 4.03 0.07 -9.25; Cu -3.12 2.30 9.63; Cu -4.90 0.56 9.22; Cu 0.46 -3.25 10.10; Cu 0.46 3.69 -9.95; Cu 0.45 5.83 -8.92; Cu -1.33 -3.68 -9.95; Cu -1.33 -1.55 10.64; Cu 2.24 -3.68 -9.95; Cu -1.33 -5.07 9.63; Cu 2.24 -1.55 10.64; Cu 0.46 0.07 10.97; Cu -1.33 4.12 10.10; Cu 0.46 -5.46 -9.57; Cu 2.24 4.12 10.10; Cu -1.33 -0.25 -11.10; Cu 0.46 1.55 -11.10; Cu 0.46 -2.10 -11.10; Cu 2.24 -0.25 -11.10; Cu -3.12 0.07 10.97; Cu -1.33 1.91 11.29; Cu -3.12 1.55 -11.10; Cu 2.24 1.91 11.29; Cu 4.03 0.07 10.97; Cu -3.12 -2.10 -11.10; Cu 4.03 1.55 -11.10; Cu 0.46 5.83 10.63; Cu -4.91 -0.25 -11.10; Cu 0.46 3.69 11.67; Cu -1.33 -3.68 11.67; Cu -1.33 5.27 -11.10; Cu 2.24 -3.68 11.67; Cu 0.46 -5.46 11.29"}, "run_times": ["relaxations with the learned potential PET-MAD, which propose the guest's sites, 3 runs (108 to 162 atoms): 149 to 400 s each on 16 vCPUs (AMD EPYC, Intel Xeon).", "r²SCAN relaxation, 15 runs (108 to 163 atoms): 95 to 1,239 s each on 8 vCPUs (AMD EPYC, Intel Xeon).", "r²SCAN single point, with a search for lower electronic states, in the DFT code, 8 runs (108 to 163 atoms): 354 to 2,184 s each on 16 vCPUs (AMD EPYC, AMD EPYC 9R45, Intel Xeon, Intel Xeon Platinum 8488C).", "r²SCAN single point, with a search for lower electronic states, in the DFT code, 3 runs (108 to 162 atoms): 31 to 83 s each on one H200.", "PBEsol stresses of the perfect crystal, for its lattice, in the DFT code (1 atoms): 4 s on 16 vCPUs (AMD EPYC).", "PBEsol single point, with a search for lower electronic states, in the DFT code, 2 runs (108 atoms): 428 to 451 s each on 8 vCPUs (AMD EPYC).", "RPBE stresses of the perfect crystal, for its lattice, in the DFT code (1 atoms): 5 s on 16 vCPUs (AMD EPYC).", "RPBE single point, with a search for lower electronic states, in the DFT code, 2 runs (108 atoms): 426 to 662 s each on 8 vCPUs (AMD EPYC).", "PBEsol single point, with a search for lower electronic states, in the DFT code, 3 runs (162 atoms): 681 to 988 s each on 16 vCPUs (AMD EPYC, Intel Xeon).", "RPBE single point, with a search for lower electronic states, in the DFT code, 3 runs (162 atoms): 860 to 1,746 s each on 16 vCPUs (AMD EPYC, Intel Xeon).", "r²SCAN relaxation (162 atoms): 13 s on one H200.", "r²SCAN relaxation, 4 runs (162 to 163 atoms): 275 to 712 s each on 16 vCPUs (AMD EPYC, Intel Xeon).", "r²SCAN single point, with a search for lower electronic states, in the DFT code, 2 runs (162 to 163 atoms): 74 to 82 s each on one H100.", "PBEsol single point, with a search for lower electronic states, in the DFT code, 2 runs (162 to 163 atoms): 35 to 37 s each on one H100.", "RPBE single point, with a search for lower electronic states, in the DFT code, 2 runs (162 to 163 atoms): 35 s each on one H100."]}